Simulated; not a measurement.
{"formula": "RaCu2S2", "space_group": "I4/mmm", "property": "band gap", "method": {"name": "HSE06, without phonons or spin–orbit coupling, but for the values that name the coupling", "program": "dft", "known_error": "In our tests on 80 compounds of Cu or Ag, HSE06 missed the measured gap by 0.35 eV on average, and was usually too narrow."}, "notes": ["The change that spin–orbit coupling makes to the gap is from HSE06 made self-consistent with it.", "The remaining notes are on the crystal's structure and ground state.", "Nearly all the compounds of Ra from which the hull is built are copies of like elements' compounds, so a missing competing phase is likelier than usual."], "caution": "The crystal's structure or ground state is in some doubt; see the notes after the results.", "structure": {"cell": {"a": 3.95, "c": 12.789}, "sites": [["Ra", "2a", 0, 0, 0], ["Cu", "4d", 0, 0.5, 0.25], ["S", "4e", 0, 0, 0.3561]], "relaxed_in": "r²SCAN", "starting_structure": "a guess, made by putting other elements into another crystal's structure, with its cell estimated from like compounds, by learned potentials and a fit to DFT's volumes"}, "values": {"band_gap_eV": 1.67, "gap_type": "direct", "valence_top_at": "Γ", "conduction_bottom_at": "Γ", "least_direct_gap_eV": 1.67, "band_gap_with_spin_orbit_eV": 1.65, "least_direct_gap_with_spin_orbit_eV": 1.65}, "ground_state": {"method": "r²SCAN", "program": "dft", "energy_above_hull_meV_per_atom": 36, "band_gap_eV": 0.97, "band_gap_with_spin_orbit_eV": 0.96, "magnetic_order": "none"}, "notes_on_the_results": {"notes": ["The remaining notes are on the crystal's structure and ground state.", "Another structure of this formula, one built by analogy with a form of BaCu₂S₂, in space group Pnma, lies 6 meV per atom below the crystal."]}, "run_times": {"this_property": ["HSE06 single point with band energies (5 atoms, 147 k-points, bands at 3 k-points): 18 s on 16 vCPUs (Intel Xeon).", "HSE06 single point (5 atoms, 75 k-points): 9 s on 16 vCPUs (Intel Xeon).", "HSE06+SOC single point (5 atoms, 75 k-points): 28 min on 16 vCPUs (Intel Xeon).", "Together these used 7.6 vCPU-hours."]}}